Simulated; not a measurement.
{"property": "nucleation of a metal on a surface: a small cluster, flat against heaped", "metal": "Pt", "atoms": 6, "substrate": "monolayer 1T-PtSe₂", "series": ["Pt clusters on monolayer 1T-PtSe₂, by the number of atoms", "Clusters of 6 atoms on monolayer 1T-PtSe₂, by the metal", "Clusters of 6 Pt atoms, by the substrate"], "slab": "It's one free-standing layer. Its cell has 48 atoms.", "method": "Plane-wave PAW DFT, with a dipole correction, a 2×2 k-mesh and 0.03 eV of Gaussian smearing, from which the energies are extrapolated to none. r²SCAN+rVV10 (cutoff 570 eV) chose the structures. PBEsol (420 eV) and rev-vdW-DF2 (420 eV) relaxed those again wherever they give a value, with no wider search. Each of these has its own lattice constant. HSE06+D3(BJ) (420 eV) gives single points on r²SCAN+rVV10's structures. In the DFT code each final energy had a search for lower electronic states with collinear spins, which doesn't try every magnetic order. There is no spin–orbit, zero-point or thermal term, and no vibrations were calculated. The free atom is in each method's lowest state, which needn't be the real atom's.", "search": "The learned potentials PET-MAD-S v1.6.0 and PET-OMat-S v1.0.0 (with D3) and a third one relaxed 530 random, grown and altered starts, and any that split or came within 4.3 Å of its periodic image was dropped. r²SCAN+rVV10 at 450 eV on a 1×1 k-mesh shifted off Γ began to relax 23 of their low structures, and went on with 8, of which 5 had the full settings. A potential also chose some of the relaxations' steps, but every structure here ends on DFT's own forces (at most 0.06 eV/Å, or 0.08 in the other relaxed methods).", "definitions": "A cluster is heaped if an atom sits on top of others, or stands over 1.2 Å above one and clearly further from the slab, so an upright one counts. Any other is called flat, and can be tilted, puckered or even three-dimensional. Either may be a saddle. One under which a bond of the slab has parted counts apart, as reacted. Reactions, alloying and defects weren't searched for. But for their difference, the energies are of the lower of flat and heaped, and a positive binding is a gain.", "known_errors": "This method missed our own marks against measurements. In r²SCAN+rVV10, dimers' binding on metals had a median error of 47% (0.09 eV; always guessing the measured median gives 34%), too strong in 6 of 14, with the right sign in 10 of 11 changes over 0.1 eV. Lone atoms' binding, nearly all on metals, had a median error of 26% (0.53 eV; always guessing the measured median gives 15%), too strong in 21 of 26, with the right sign in 48 of 62 changes over 0.1 eV. Whether the flat cluster of six is the lower gave the observed wetting in 50 of 59 pairs, and wrongly said 'wets' in 9 and 'does not wet' in 0, while guessing that metals alone are wetted gets 50. No nitride, silica or passivated face was among these. A search of twice the effort from another seed, on 25 random pairs of this sort, ended over 0.1 eV lower for 8 of 129 structures and as much higher for 1 (by at most 1.2 eV, or 11% of that one's binding against free atoms). It found 6 forms that the first hadn't, and missed 3. With a denser mesh (and a metal one layer thicker) or a wider sheet, the binding per atom of 12 clusters of four against free atoms moved by at most 0.09 eV (2%). Heaped less flat moved by at most 0.11 eV (10% of its mean size), but for one case whose new search missed the lowest heap, by 2.0 eV.", "doubts": ["Some of these results are doubtful; see the notes after them."], "energies_eV": {"heaped less flat, for the whole cluster (positive if flat is lower)": {"r²SCAN+rVV10": -0.59, "PBEsol": -0.4, "rev-vdW-DF2": -0.48, "HSE06+D3(BJ)": -0.59}, "binding per atom, against lone adatoms": {"r²SCAN+rVV10": 1.18, "PBEsol": 1.01, "rev-vdW-DF2": 1.04, "HSE06+D3(BJ)": 1.05}, "binding of the last atom, against a lone adatom": {"r²SCAN+rVV10": 1.71, "PBEsol": 1.64, "rev-vdW-DF2": 1.61}, "energy per atom over the bulk metal": {"r²SCAN+rVV10": 1.8, "PBEsol": 1.74, "rev-vdW-DF2": 1.64}, "binding per atom, against free atoms": {"r²SCAN+rVV10": 4.31, "PBEsol": 4.67, "rev-vdW-DF2": 4.26, "HSE06+D3(BJ)": 3.96}, "binding against two clusters, of 4 and 2 atoms": {"r²SCAN+rVV10": 2.5, "PBEsol": 2.44, "rev-vdW-DF2": 2.44, "HSE06+D3(BJ)": 2.14}, "binding against two clusters, of 3 and 3 atoms": {"r²SCAN+rVV10": 3.1, "PBEsol": 2.54, "rev-vdW-DF2": 2.82}}, "agreement_on_the_sign": {"heaped less flat, for the whole cluster (positive if flat is lower)": "all 4 methods agree", "binding per atom, against lone adatoms": "all 4 methods agree"}, "reacted_over_the_lowest_intact_in_r²SCAN+rVV10_eV": -0.98, "structures_in_r²SCAN+rVV10": {"surface_cell_ang": [[14.74, 0.0], [7.37, 12.76]], "flat": {"shape": "planar", "raised_atoms": 0, "distances_between_neighbours_ang": [2.52, 2.52, 2.55, 2.55, 2.57, 2.57, 2.71, 2.71, 2.74], "each_atom's_nearest_in_the_slab_ang": ["Se 2.34", "Se 2.33", "Se 2.32", "Se 2.33", "Se 2.40", "Se 2.39"], "heights_over_the_clean_slab's_highest_atom_but_H_ang": [2.18, 2.16, 2.02, 2.15, 1.92, 1.93], "largest_move_of_a_slab_atom_but_H_ang": 0.12, "bader_charge_e": -0.49, "atoms'_Hirshfeld_moments_muB": [0.0, 0.0, 0.0, 0.0, 0.0, 0.0], "moment_of_the_cell_muB": 0.0, "highest_filled_and_lowest_empty_level_on_the_mesh_from_the_vacuum_eV": [-5.43, -5.16], "binding_within_the_cluster_lifted_off_and_frozen_eV": 19.09, "binding_of_that_frozen_cluster_to_the_slab_eV": 6.19, "distance_to_its_periodic_image_ang": 9.6, "atoms_from_its_middle_ang": ["Pt 0.00 2.91 0.12", "Pt 1.37 0.79 0.10", "Pt 0.00 -1.54 -0.04", "Pt -1.37 0.80 0.09", "Pt -2.54 -1.48 -0.14", "Pt 2.54 -1.49 -0.13"], "nearest_slab_atoms_ang": ["Se -0.02 -2.56 -2.13", "Se -1.90 0.64 -2.17", "Se 1.87 0.64 -2.17", "Se -0.01 3.85 -2.03", "Se 3.64 -2.48 -2.01", "Se -3.66 -2.48 -2.01"]}, "heaped": {"shape": "three-dimensional", "raised_atoms": 1, "distances_between_neighbours_ang": [2.55, 2.55, 2.55, 2.55, 2.56, 2.57, 2.6, 2.68, 2.69, 2.74, 3.3], "each_atom's_nearest_in_the_slab_ang": ["Se 2.35", "Se 2.28", "Se 2.37", "Se 2.28", "Se 2.36", "Se 4.62"], "heights_over_the_clean_slab's_highest_atom_but_H_ang": [2.14, 2.0, 2.02, 2.08, 2.17, 3.99], "largest_move_of_a_slab_atom_but_H_ang": 0.28, "bader_charge_e": -0.37, "atoms'_Hirshfeld_moments_muB": [0.0, 0.0, 0.0, 0.0, 0.0, 0.0], "moment_of_the_cell_muB": 0.0, "highest_filled_and_lowest_empty_level_on_the_mesh_from_the_vacuum_eV": [-5.07, -4.77], "binding_within_the_cluster_lifted_off_and_frozen_eV": 18.86, "binding_of_that_frozen_cluster_to_the_slab_eV": 7.0, "distance_to_its_periodic_image_ang": 9.7, "atoms_from_its_middle_ang": ["Pt 1.63 0.43 -0.26", "Pt -1.02 0.83 -0.40", "Pt 0.61 2.79 -0.38", "Pt 0.74 -1.96 -0.32", "Pt -1.83 -1.58 -0.23", "Pt -0.15 -0.52 1.59"], "nearest_slab_atoms_ang": ["Se 0.93 -2.26 -2.56", "Se -1.06 1.04 -2.67", "Se 2.65 0.91 -2.33", "Se -2.77 -2.13 -2.33", "Se 0.78 4.12 -2.33"]}, "reacted": {"shape": "three-dimensional", "distances_between_neighbours_ang": [2.51, 2.54, 2.58, 2.58, 2.61, 2.66, 2.68, 2.84], "each_atom's_nearest_in_the_slab_ang": ["Se 2.38, Se 2.49, Pt 2.72", "Se 3.50", "Se 2.48, Se 2.53", "Se 2.42, Se 2.52", "Se 2.40, Pt 2.61, Pt 2.63, Pt 2.65", "Se 2.29"], "heights_over_the_clean_slab's_highest_atom_but_H_ang": [1.0, 2.81, 1.45, 1.3, 0.1, 2.34], "slab_bonds_parted": {"Pt–Se": 4}, "largest_move_of_a_slab_atom_but_H_ang": 2.45, "bader_charge_e": -0.24, "atoms'_Hirshfeld_moments_muB": [0.1, 0.3, 0.4, 0.0, 0.0, 0.1], "moment_of_the_cell_muB": 2.0, "highest_filled_and_lowest_empty_level_on_the_mesh_from_the_vacuum_eV": [-5.26, -5.15], "distance_to_its_periodic_image_ang": 9.2, "atoms_from_its_middle_ang": ["Pt -0.41 2.78 -0.50", "Pt -0.88 1.00 1.31", "Pt 1.34 0.83 -0.05", "Pt -1.93 -0.70 -0.20", "Pt 1.59 -2.54 -1.40", "Pt 0.29 -1.36 0.84"], "nearest_slab_atoms_ang": ["Se 1.26 -3.44 0.80", "Se -2.39 3.99 -1.02", "Se -2.08 -2.65 -1.64", "Se -0.07 0.50 -2.06", "Se 1.59 3.75 -1.63", "Se -3.77 0.41 -1.51", "Se 3.26 0.56 -1.67", "Pt -0.19 -3.72 -2.90", "Pt 3.44 -3.73 -2.84", "Pt 1.70 -0.63 -3.23", "Pt -0.07 2.66 -3.20", "Pt -2.08 -0.57 -3.15"]}}, "states_in_HSE06+D3(BJ)": {"flat": {"moment_of_the_cell_muB": 0.0, "highest_filled_and_lowest_empty_level_on_the_mesh_from_the_vacuum_eV": [-5.55, -4.96]}, "heaped": {"moment_of_the_cell_muB": 0.0, "highest_filled_and_lowest_empty_level_on_the_mesh_from_the_vacuum_eV": [-5.26, -4.56]}, "clean slab": {"band_edges_from_the_vacuum_on_a_3x3_mesh_through_Gamma_eV": [-6.08, -4.12]}, "D3's_part_of_heaped_less_flat_which_can_jump_with_coordination_eV": 0.28}, "lone_adatom": {"binding_against_the_free_atom_eV": {"r²SCAN+rVV10": 3.13, "PBEsol": 3.67, "rev-vdW-DF2": 3.22, "HSE06+D3(BJ)": 2.92}, "in_r²SCAN+rVV10": {"each_atom's_nearest_in_the_slab_ang": ["Se 2.46, Se 2.46, Se 2.47"], "heights_over_the_clean_slab's_highest_atom_but_H_ang": [1.31], "largest_move_of_a_slab_atom_but_H_ang": 0.19, "bader_charge_e": -0.05, "atoms'_Hirshfeld_moments_muB": [0.0], "moment_of_the_cell_muB": 0.0, "highest_filled_and_lowest_empty_level_on_the_mesh_from_the_vacuum_eV": [-5.36, -4.84]}}, "free_atom's_unpaired_electrons": {"r²SCAN+rVV10": 2.0, "PBEsol": 2.0, "rev-vdW-DF2": 2.0, "HSE06+D3(BJ)": 2.0}, "bulk_metal_cohesive_energy_eV": {"r²SCAN+rVV10": 6.11, "PBEsol": 6.41, "rev-vdW-DF2": 5.9}, "clean_slab_in_r²SCAN+rVV10": {"band_edges_from_the_vacuum_on_a_3x3_mesh_through_Gamma_eV": [-5.95, -4.36]}, "other_runs": "Those of the lone adatom, the clean slab and the other references are in this pair's record of two atoms, and each smaller cluster's in its own.", "notes_on_the_results": {"doubts": ["With 1, 2, 3, 4, 5 and 6 Pt a reacted structure lies lower in r²SCAN+rVV10, so the intact ones that the energies use are only metastable.", "The program questioned the state or energy of the free atom in PBEsol (fractionally_occupied_shell) and the free atom in rev-vdW-DF2 (fractionally_occupied_shell)."]}, "run_times": ["relaxations with a learned potential, and not DFT, 5 runs (54 atoms): 1 to 19 s each on one shared H100.", "search for a cluster's structures on the learned potential PET-MAD-S v1.6.0 (54 atoms): 198 s on 8 vCPUs (Intel Xeon).", "search for a cluster's structures on the learned potential PET-OMat-S v1.0.0 (54 atoms): 342 s on 8 vCPUs (Intel Xeon).", "r²SCAN+rVV10 points of a first look at a cluster, in the DFT code, 9 runs (54 atoms): 149 to 238 s each on 8 vCPUs (AMD EPYC, AMD EPYC 9755).", "r²SCAN+rVV10 points of a first look at a cluster (first steps chosen on PET-MAD-S v1.6.0, corrected to them), in the DFT code, 7 runs (54 atoms): 150 to 381 s each on 8 vCPUs (AMD EPYC, AMD EPYC 9755, Intel Xeon).", "r²SCAN+rVV10 points of a first look at a cluster (first steps chosen on PET-OMat-S v1.0.0, corrected to them), in the DFT code, 7 runs (54 atoms): 158 to 694 s each on 8 vCPUs (AMD EPYC, AMD EPYC 9755, Intel Xeon).", "r²SCAN+rVV10 points that relax a cluster (first steps chosen on PET-OMat-S v1.0.0, corrected to them), in the DFT code, 3 runs (54 atoms): 210 to 1,301 s each on 8 vCPUs (Intel Xeon).", "r²SCAN+rVV10 points that relax a cluster (first steps chosen on PET-MAD-S v1.6.0, corrected to them), in the DFT code, 2 runs (54 atoms): 86 to 126 s each on 8 vCPUs (AMD EPYC, Intel Xeon).", "r²SCAN+rVV10 points that relax a cluster, in the DFT code, 3 runs (54 atoms): 112 to 493 s each on 8 vCPUs (AMD EPYC).", "r²SCAN+rVV10 points that relax a cluster, with the search for lower states (first steps chosen on PET-MAD-S v1.6.0, corrected to them), in the DFT code, 2 runs (54 atoms): 699 to 918 s each on 16 vCPUs (AMD EPYC, Intel Xeon).", "r²SCAN+rVV10 points that relax a cluster, with the search for lower states (first steps chosen on PET-OMat-S v1.0.0, corrected to them), in the DFT code, 2 runs (54 atoms): 828 to 852 s each on 16 vCPUs (AMD EPYC).", "r²SCAN+rVV10 points that relax a cluster, with the search for lower states, in the DFT code (54 atoms): 1,222 s on 16 vCPUs (AMD EPYC).", "PBEsol points that relax a cluster, with the search for lower states (first steps chosen on PET-OMat-S v1.0.0, corrected to them), in the DFT code (54 atoms): 201 s on 16 vCPUs (AMD EPYC).", "rev-vdW-DF2 points that relax a cluster, with the search for lower states (first steps chosen on PET-OMat-S v1.0.0, corrected to them), in the DFT code (54 atoms): 218 s on 16 vCPUs (AMD EPYC).", "HSE06+D3(BJ) single point of a cluster on its slab, with the search for lower states, in the DFT code, 2 runs (54 atoms): 67 to 146 s each on one H100.", "r²SCAN+rVV10 single points of a cluster lifted off its slab, with the search for lower states, in the DFT code, 2 runs (6 atoms): 458 to 644 s each on 8 vCPUs (AMD EPYC 9755, Intel Xeon).", "PBEsol points that relax a cluster, with the search for lower states (first steps chosen on PET-MAD-S v1.6.0, corrected to them), in the DFT code (54 atoms): 498 s on 16 vCPUs (Intel Xeon).", "rev-vdW-DF2 points that relax a cluster, with the search for lower states (first steps chosen on PET-MAD-S v1.6.0, corrected to them), in the DFT code (54 atoms): 426 s on 16 vCPUs (Intel Xeon)."]}